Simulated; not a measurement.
{"material": "amorphous Si₈₂Mg₁₈ oxynitride with 38% N", "family": "silicate, aluminate and oxynitride glasses", "design": {"Al": 0, "Mg": 18, "Sr": 0, "La": 0, "Y": 0, "Sc": 0, "Ta": 0, "Ti": 0, "nitrogen": 38}, "nominal_atomic_percent": {"Si": 32.42, "Mg": 7.12, "O": 37.49, "N": 22.98}, "method": "One small cell of this glass, which a learned potential quenched from the melt. r²SCAN in the DFT code relaxed the atoms without spin, in a cell whose volume the potential had set, and HSE06 was run on the result. A gap lies between a cell's highest filled and lowest empty levels at Γ, so tail and defect states count. The formation energy is from the elements' crystals and O₂ and N₂ molecules, with no correction. The quench is many orders of magnitude faster than any real melt's, and the glass has no hydrogen or pores, so a deposited film may be denser or lighter. This composition may crystallise, unmix or lose nitrogen when it is really melted.", "check_against_measurements": "None of these values has been checked against measurements.", "atoms_in_the_cell": {"Mg": 6, "N": 18, "O": 29, "Si": 25}, "shows_crystalline_order": false, "formation_energy_ev_per_atom": -2.104, "r2scan_gap_ev": 2.915, "hse06_gap_ev": 3.853, "relaxation": {"converged": true, "steps": 6, "energy_change_ev": -0.096, "largest_force_left_ev_per_angstrom": 0.033}, "structure_from_the_learned_potential": {"cubic_cell_side_angstrom": 9.91, "positions_angstrom": {"Mg": [[2.412, 0.642, 6.779], [4.318, 5.666, 5.174], [1.868, 5.657, 3.58], [9.258, 1.163, 8.039], [5.078, 4.896, 8.277], [6.035, 1.644, 8.957]], "N": [[0.784, 2.822, 4.649], [0.563, 1.707, 0.057], [7.052, 5.281, 8.157], [5.524, 4.243, 3.508], [8.04, 2.673, 8.954], [8.846, 7.171, 7.29], [4.166, 4.361, 1.49], [9.605, 4.607, 6.94], [2.393, 9.732, 1.115], [8.483, 1.397, 3.792], [7.18, 9.084, 2.261], [3.475, 1.953, 5.726], [9.417, 4.563, 0.0], [1.126, 2.232, 7.405], [3.138, 2.067, 3.006], [5.165, 0.101, 0.261], [6.322, 2.577, 5.47], [5.367, 0.573, 7.275]], "O": [[0.921, 6.859, 5.227], [9.339, 8.699, 4.094], [4.962, 3.045, 7.841], [5.749, 1.845, 2.133], [8.823, 2.738, 1.878], [1.538, 6.586, 7.809], [8.91, 6.684, 1.814], [0.258, 4.549, 2.777], [6.599, 5.566, 5.557], [6.306, 7.787, 6.921], [4.478, 9.573, 2.87], [9.692, 9.79, 1.849], [8.233, 3.971, 4.24], [6.202, 6.481, 1.804], [7.718, 7.749, 9.789], [7.878, 9.6, 7.998], [4.05, 6.238, 7.009], [8.763, 2.019, 6.331], [3.606, 5.927, 9.405], [3.299, 8.428, 8.673], [1.65, 5.765, 1.232], [7.212, 9.845, 5.505], [1.05, 9.298, 6.281], [2.382, 3.646, 9.521], [2.872, 4.397, 4.671], [3.914, 6.425, 3.342], [2.919, 1.041, 8.783], [0.141, 9.053, 9.247], [2.015, 9.263, 3.824]], "Si": [[9.157, 2.851, 0.33], [7.224, 6.426, 6.947], [0.751, 0.08, 0.624], [4.617, 2.97, 2.553], [2.951, 0.245, 2.762], [5.697, 0.151, 1.868], [3.096, 6.897, 8.14], [1.805, 2.272, 8.906], [0.317, 6.262, 6.769], [0.2, 3.048, 6.271], [6.548, 9.4, 6.921], [2.869, 4.878, 0.522], [0.859, 8.613, 4.86], [9.337, 3.019, 3.442], [7.645, 1.481, 5.238], [3.586, 9.708, 9.708], [8.424, 4.35, 8.427], [7.472, 7.497, 1.478], [4.965, 2.051, 6.504], [5.003, 5.568, 2.485], [8.614, 9.77, 3.063], [8.7, 8.289, 8.622], [6.711, 4.081, 4.727], [2.567, 2.783, 4.571], [9.877, 5.418, 1.4]]}}, "structure_relaxed_by_dft": {"cubic_cell_side_angstrom": 9.91, "positions_angstrom": {"Mg": [[2.373, 0.672, 6.763], [4.319, 5.696, 5.148], [1.894, 5.658, 3.546], [9.24, 1.186, 8.015], [5.083, 4.885, 8.238], [6.025, 1.646, 8.944]], "N": [[0.789, 2.829, 4.65], [0.538, 1.67, 0.038], [7.045, 5.299, 8.169], [5.521, 4.238, 3.513], [8.035, 2.686, 8.962], [8.857, 7.166, 7.291], [4.172, 4.358, 1.509], [9.592, 4.626, 6.921], [2.392, 9.703, 1.124], [8.483, 1.402, 3.798], [7.181, 9.093, 2.251], [3.461, 1.964, 5.722], [9.424, 4.56, 0.008], [1.102, 2.259, 7.42], [3.142, 2.054, 3.024], [5.151, 0.101, 0.276], [6.318, 2.584, 5.484], [5.387, 0.572, 7.268]], "O": [[0.929, 6.878, 5.212], [9.316, 8.691, 4.101], [4.962, 3.038, 7.842], [5.751, 1.831, 2.153], [8.853, 2.732, 1.878], [1.55, 6.576, 7.789], [8.924, 6.698, 1.805], [0.266, 4.56, 2.776], [6.593, 5.565, 5.557], [6.329, 7.785, 6.905], [4.475, 9.564, 2.884], [9.704, 9.817, 1.889], [8.232, 3.984, 4.236], [6.227, 6.469, 1.794], [7.703, 7.733, 9.779], [7.888, 9.591, 8.005], [4.056, 6.249, 6.997], [8.753, 2.058, 6.323], [3.607, 5.887, 9.383], [3.307, 8.399, 8.68], [1.666, 5.768, 1.24], [7.251, 9.853, 5.512], [1.016, 9.324, 6.271], [2.372, 3.607, 9.576], [2.892, 4.409, 4.633], [3.948, 6.449, 3.325], [2.897, 1.015, 8.769], [0.134, 9.001, 9.293], [1.998, 9.279, 3.835]], "Si": [[9.163, 2.851, 0.334], [7.239, 6.417, 6.94], [0.745, 0.063, 0.641], [4.617, 2.96, 2.573], [2.951, 0.232, 2.772], [5.681, 0.148, 1.879], [3.102, 6.883, 8.133], [1.792, 2.255, 8.914], [0.318, 6.265, 6.756], [0.198, 3.065, 6.261], [6.561, 9.401, 6.91], [2.876, 4.861, 0.525], [0.836, 8.619, 4.866], [9.334, 3.03, 3.442], [7.64, 1.5, 5.238], [3.578, 9.695, 9.712], [8.413, 4.359, 8.44], [7.482, 7.5, 1.472], [4.947, 2.043, 6.505], [5.021, 5.568, 2.488], [8.6, 9.781, 3.08], [8.703, 8.282, 8.626], [6.706, 4.072, 4.731], [2.566, 2.799, 4.568], [9.89, 5.417, 1.397]]}}, "run_times": ["a learned potential's quench at 7 K/ps in LAMMPS, 4 melts to a run, 4 runs (399 to 402 atoms): 4,402 to 4,621 s each on 4 vCPUs (AMD EPYC).", "a learned potential's quench of 6 small cells in LAMMPS (78 atoms): 342 s on 4 vCPUs (AMD EPYC).", "r²SCAN relaxation, 6 runs (78 to 79 atoms): 23 to 65 s each on 16 vCPUs (AMD EPYC, Intel Xeon).", "r²SCAN single point, 6 runs (78 to 79 atoms): 5 to 9 s each on 16 vCPUs (AMD EPYC).", "HSE06 single point, 6 runs (78 to 79 atoms): 12 to 45 s each on 16 vCPUs (AMD EPYC, Intel Xeon)."]}